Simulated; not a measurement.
{"formula": "Ti6C5F", "space_group": "C2/m", "property": "orbital make-up of the electronic states", "method": {"name": "r²SCAN, with Löwdin's projections of the states", "program": "our DFT code", "known_error": "In our tests on 61 crystals, our DFT code and VASP agreed within 0.05 eV on a centre and 1 point on a share nine times in ten, but another choice of orbitals often changes a share by 10 to 60% of itself, and typically moves a centre by 0.1 eV, or by 0.3 for an early metal's d and 0.7 for a metal's p."}, "notes": ["Our DFT code projects the states on free atoms' orbitals, made orthogonal by Löwdin's method, and our own script averages over energy, so counts and shares are approximate.", "A shell's centre is the mean energy of the middle 80% of its filled states, over all its element's atoms, and its marks are the means around their 10% and 90% points. Its count includes its share of the bonds, so a formally empty shell has one too.", "What a shell has below the lowest energy that is counted, as in the 2s bands of N, O and F, is left out, so its count can be short.", "Energies are from the Fermi level, and states are counted down to −12 eV. A shell may have gaps between its marks, so its centre is a mean and needn't be a level. Weight in a distant band can pull a mark far out, and the centre too.", "Densities of states are of both spins, and are converged to about 5%, except beside narrow peaks and in dips. Those at the Fermi level are averaged over about 0.1 eV, so beside a steep edge they take in its tail.", "The rest of the states lies in shells that aren't named, such as most elements' outer s, or in no orbital, as between the atoms. Most metals' empty p shells aren't projected on, so their neighbours' counts and shares take in part of that weight."], "values": {"filled_shells": {"Ti 3d": {"electrons_per_atom": 2.7, "centre_eV": -3.32, "lower_mark_eV": -8.5, "upper_mark_eV": -0.8}, "C 2p": {"electrons_per_atom": 3.4, "centre_eV": -3.46, "lower_mark_eV": -5.1, "upper_mark_eV": -2.1}, "F 2p": {"electrons_per_atom": 5.6, "centre_eV": -8.76, "lower_mark_eV": -8.9, "upper_mark_eV": -7.5}}, "states_at_the_fermi_level_per_eV_per_atom": 0.32, "mean_states_per_eV_per_atom_in_ranges_from_the_fermi_level": {"−1.5 to 0 eV": 0.17, "−0.3 to 0 eV": 0.29, "0 to 0.3 eV": 0.36, "0 to 1.5 eV": 0.45}, "shares_at_the_fermi_level_percent": {"Ti 3d": 86, "C 2p": 10, "F 2p": 1, "the rest": 2}, "states_at_the_fermi_level_per_eV_per_atom_of_its_element": {"Ti 3d": 0.56, "C 2p": 0.078, "F 2p": 0.047}}, "structure": {"cell": {"a": 5.364, "b": 9.257, "c": 5.344, "beta": 109.83}, "sites": [["Ti", "4i", 0.231, 0, 0.7689], ["Ti", "8j", 0.2337, 0.1798, 0.242], ["C", "2a", 0, 0, 0], ["C", "4g", 0, 0.3356, 0], ["C", "4h", 0, 0.1672, 0.5], ["F", "2d", 0, 0.5, 0.5]], "relaxed_in": "r²SCAN", "starting_structure": "a guess, made by putting other elements into another crystal's structure, and relaxing or resizing it with learned potentials"}, "ground_state": {"method": "r²SCAN", "program": "our DFT code", "energy_above_hull_meV_per_atom": 11, "magnetic_order": "none"}, "notes_on_the_results": {"notes": ["Within 1.5 eV of the Fermi level the density of states, per eV and atom and averaged over about 0.1 eV, is highest (0.64) at +1.25 eV. Within 1.5 eV of the Fermi level it is lowest (0.074) at −1.35 eV."]}, "run_times": {"this_property": ["Our DFT code, r²SCAN single point with density of states (12 atoms, 448 k-points, 2,925-point k-mesh for the density of states): 39 s on 16 vCPUs (AMD EPYC)."]}}